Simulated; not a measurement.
{"formula": "Fr4TlSbCl12", "space_group": "P4/mmm", "property": "relaxed structure and formation energy", "method": {"name": "r²SCAN+rVV10", "program": "dft", "known_error": "On compounds with a large volume per atom in our tests, it missed measured formation enthalpies by 0.06 eV per atom and volumes by 1.7% on average."}, "notes": ["A learned potential took the relaxation's first steps, and DFT finished it. No distortion of lower symmetry was looked for, except any that an order of spins or orbitals brings, so the crystal may be unstable against one.", "The values with spin–orbit coupling rest on a further run, with no atom moved. All the others leave it out.", "The hull is built from a list of measured and predicted phases of these elements, in the same method. Most of those were relaxed by a learned potential and then loosely by DFT, which in a few left the potential's cell as it was.", "A label such as Cl1 counts that element's sites, in the structure's order.", "Nearly all the compounds of Fr from which the hull is built are copies of like elements' compounds, so a missing competing phase is likelier than usual.", "Francium has no stable isotope, so this crystal is radioactive.", "The gap of a halide in r²SCAN+rVV10 is typically 25 to 35% too narrow, by our tests."], "caution": "Some of these results are doubtful; see the notes after them.", "structure": {"cell": {"a": 7.421, "c": 10.357}, "sites": [["Fr", "4i", 0, 0.5, 0.232], ["Tl", "1a", 0, 0, 0], ["Sb", "1d", 0.5, 0.5, 0.5], ["Cl", "2g", 0, 0, 0.2545], ["Cl", "2h", 0.5, 0.5, 0.2689], ["Cl", "4j", 0.2479, 0.2479, 0], ["Cl", "4k", 0.2714, 0.2714, 0.5]], "relaxed_in": "r²SCAN+rVV10", "before_relaxation": {"source": "a guess, made by putting other elements into another crystal's structure, with its cell estimated from like compounds, by learned potentials and a fit to DFT's volumes", "space_group": "P4/mmm", "cell": {"a": 7.551, "c": 10.518}, "sites": [["Fr", "4i", 0, 0.5, 0.2266], ["Tl", "1a", 0, 0, 0], ["Sb", "1d", 0.5, 0.5, 0.5], ["Cl", "2g", 0, 0, 0.2538], ["Cl", "2h", 0.5, 0.5, 0.2695], ["Cl", "4j", 0.2466, 0.2466, 0], ["Cl", "4k", 0.2725, 0.2725, 0.5]]}}, "values": {"formation_energy_eV_per_atom": -1.647, "energy_above_hull_meV_per_atom": 0, "band_gap_eV": 1.15, "density_g_per_cm3": 4.78, "volume_Å3_per_atom": 31.69, "magnetic_order": "none", "formation_energy_with_spin_orbit_eV_per_atom": -1.64, "band_gap_with_spin_orbit_eV": 1.15, "dimensions_of_bonding": 3, "is_polar": false, "nearest_neighbours_Å": {"Sb–Cl": 2.39, "Tl–Cl": 2.6, "Fr–Cl": 3.56}, "neighbours": {"Fr": "12 Cl at 3.56 to 3.83 Å [FrCl₁₂ cuboctahedron]", "Tl": "6 Cl (4 at 2.60 and 2 at 2.64 Å) [TlCl₆ octahedron]", "Sb": "6 Cl (2 at 2.39 and 4 at 2.40 Å) [SbCl₆ octahedron]", "Cl1 and Cl3": "1 Tl at 2.60 to 2.64 Å and 4 Fr at 3.56 to 3.72 Å", "Cl2 and Cl4": "1 Sb at 2.39 to 2.40 Å and 4 Fr at 3.73 to 3.83 Å"}, "lowest_mixture_of_other_formulas": [{"formula": "FrSbCl6", "space_group": "C2/c", "share_of_atoms": 0.444, "formation_energy_eV_per_atom": -1.378, "structure_is_by_analogy": true}, {"formula": "Fr2TlCl5", "space_group": "Pnma", "share_of_atoms": 0.444, "formation_energy_eV_per_atom": -1.708, "structure_is_by_analogy": true}, {"formula": "FrCl", "space_group": "Pm-3m", "share_of_atoms": 0.111, "formation_energy_eV_per_atom": -2.266, "structure_is_by_analogy": true}], "energy_above_that_mixture_meV_per_atom": -24}, "notes_on_the_results": {"notes": ["The formation energy is relative to bcc Fr (a calculated form, as the solid has never been made), hcp Tl, rhombohedral Sb and Cl₂ molecules.", "Another structure of this formula, one built by analogy with a form of Cs₄TlSbCl₁₂, in space group I4_1/amd, lies 1 meV per atom below the crystal, which counts as a tie, and has nearly the same volume.", "The relaxed crystal is itself among the listed phases, one built by analogy with a form of Cs₄TlSbCl₁₂.", "No moments survive from a start with parallel spins.", "Whether the band gap is direct is left open, since the calculated cell is nearly 4 copies of a smaller one, whose bands it folds together."]}, "run_times": {"relaxation_and_ground_state": ["The learned potential PET-MAD, first guess at the structure, which DFT may not use (18 atoms): 12 s on 4 vCPUs (Intel Xeon).", "r²SCAN+rVV10 single point, 3 runs (18 atoms): from 56 s (18 k-points) to 91 s (3×3×3 k-mesh, spin-polarised) on 4 vCPUs (Intel Xeon), summing to 3.6 min.", "r²SCAN+rVV10 relaxation (18 atoms, 36 k-points, 5 steps): 34 s on 16 vCPUs (AMD EPYC).", "r²SCAN+rVV10 single point with band energies, 2 runs (18 atoms, 3×3×3 k-mesh): 12 s (bands at 12 k-points) and 21 s (bands at 29 k-points) on 16 vCPUs.", "r²SCAN+rVV10+SOC single point with band energies (18 atoms, 18 k-points, bands at 10 k-points): 2.0 min on 16 vCPUs (Intel Xeon).", "Together these used 66 vCPU-minutes."]}}